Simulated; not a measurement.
{"series": "Adsorption of MoCl5 on Si(111)", "what_changes": "how the surface is ended", "about": "These values are gathered from the members' own records, and the series may have further members that aren't given here. A pair of members is compared in the methods that have both. The methods disagree on it if two put it in opposite orders, each by more than any stated margin, and it's otherwise too close to tell if one is within that margin. Signs are counted likewise. A percentage is null where the mean size is within the margin. Agreement between methods doesn't show that they're right.", "quantities": [{"quantity": "adsorption energy, in eV", "methods_and_checks": ["Plane-wave PAW DFT, with one adsorbate in a periodic slab's cell. A learned potential proposed the poses, r²SCAN+rVV10 relaxed the best, and the other functionals took its lowest structure, which they relaxed again on metals and left as it was elsewhere, so another form may be lower in them. Each value is for the lowest structure found in which the adsorbate stays whole, counted from the clean slab and the free adsorbate, and is negative for binding. A member that reacted in every start, or in effect in its lowest structure, is missing. Reactions weren't searched for and no barrier was calculated, so a member with no remark on a lower product may be only metastable too. Members can also differ in their cell, as each one's coverage shows, and unlike surfaces in their slab's thickness and in how fully they're ended."], "members": [{"member": "Si(111), with one CH₃ on each top Si atom", "note": "0.9 per nm²; no bond to the surface; its class is unchecked against measurements; its own record has a doubt", "r²SCAN+rVV10": -0.87, "rev-vdW-DF2": -0.74, "RPBE-D3": -0.82, "HSE06-D3": -0.8}, {"member": "Si(111), with one Cl on each top Si atom", "note": "0.9 per nm²; no bond to the surface; its class is unchecked against measurements; its own record has a doubt", "r²SCAN+rVV10": -0.37, "rev-vdW-DF2": -0.33, "RPBE-D3": -0.34, "HSE06-D3": -0.48}, {"member": "Si(111), with one H on each top Si atom", "note": "0.9 per nm²; no bond to the surface; its class is unchecked against measurements; its own record has a doubt", "r²SCAN+rVV10": -0.5, "rev-vdW-DF2": -0.49, "RPBE-D3": -0.56, "HSE06-D3": -0.59}], "agreement": {"margin": 0.05, "all methods": {"on_each_member's_sign": {"agree": 3, "disagree": 0}, "on_each_pair's_order": {"agree": 3, "disagree": 0}}, "rev-vdW-DF2 against r²SCAN+rVV10": {"on_each_member's_sign": {"agree": 3, "disagree": 0}, "on_each_pair's_order": {"agree": 3, "disagree": 0}, "mean_difference": 0.06, "mean_absolute_difference_as_percent_of_the_mean_size": 10.3, "mean_absolute_difference_in_changes_between_members_as_percent_of_their_mean_size": 24.0}, "RPBE-D3 against r²SCAN+rVV10": {"on_each_member's_sign": {"agree": 3, "disagree": 0}, "on_each_pair's_order": {"agree": 3, "disagree": 0}, "mean_difference": 0.00667, "mean_absolute_difference_as_percent_of_the_mean_size": 8.0, "mean_absolute_difference_in_changes_between_members_as_percent_of_their_mean_size": 22.0}, "HSE06-D3 against r²SCAN+rVV10": {"on_each_member's_sign": {"agree": 3, "disagree": 0}, "on_each_pair's_order": {"agree": 3, "disagree": 0}, "mean_difference": -0.0433, "mean_absolute_difference_as_percent_of_the_mean_size": 15.5, "mean_absolute_difference_in_changes_between_members_as_percent_of_their_mean_size": 36.0}}}]}